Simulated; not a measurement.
{"title": "Ordered monolayers of R–COOH (R = ethyl) on bare Pt(111)", "method": "Plane-wave PAW DFT in VASP 6.6.1, at 0 K with no vibrations. rev-vdW-DF2 relaxed the structures, and r²SCAN+rVV10, optB88-vdW and BEEF-vdW are single points on those. The three vdW-DFs use VASP's recommended PAW datasets at 500 eV, and r²SCAN+rVV10 harder ones at 600 eV. The single points have real-space projectors, a dipole correction and on a metal a finer mesh of k-points than the relaxations. Smearing is Gaussian, of 0.15 eV on a metal and otherwise 0.03, and energies are extrapolated to none. At each density, rigid molecules with extended chains were packed from random starts, the learned potential PET-MAD-S with D3 relaxed and varied the best of those, and DFT relaxed the lowest few. The free molecule is the lowest of up to four conformers, with its chain extended.", "known_errors": "This kind of calculation missed our marks against measured monolayers, each of which was compared at its measured density, or else at the one with the lowest energy per molecule. For 33 layers the change of work function was off by 0.5 to 0.6 eV (69 to 87%, by the functional), mostly too negative, which is about as poor as guessing one value. Only 8 of those were measured from a clean face, and there rev-vdW-DF2 was off by 0.4 eV (56%). The tilts of 22 were off by 23° (109%), mostly too large. The thicknesses of 13 were off by 18%, and the densities of 18 by 19%, both mostly too small. The energies are unchecked. A second, harder search of 55 random layers found a packing over 0.1 eV lower for 3 of them, by up to 0.3 eV (16%). It moved their changes of work function, which depend strongly on the packing, by about 0.14 eV (12%) on average, and by up to 1.6 eV. Finer k-points moved 16 layers' energies by at most 0.02 eV (0.3% on average). The layer is a perfect crystal with at most three molecules in its cell, on a flat face. So small a cell can space the heads unevenly, which overstates a layer's crowding. A real layer has disordered chains, domains and pinholes, and may rebuild the face, as thiolates do on Cu, Ag and Au by binding adatoms. The search started from the stated form of the head, with acidic protons free to move, so another form may be lower. No barrier to forming the layer, or to its falling apart, was calculated. The energies leave out the entropy that a gas loses on binding, and any solvent, so they don't by themselves say which density forms. ", "face": {"name": "bare Pt(111)", "made": "The slab was cut from the bulk crystal, with 4 atomic layers. The lowest 2 are held at the bulk's places. It keeps the lattice constants of r²SCAN+rVV10, and was relaxed again in each layer's own cell."}, "molecule": {"formula": "C₃H₆O₂", "smiles": "OC(=O)CC", "R": "ethyl"}, "equation": "R–COOH → RCOO* + ½ H₂", "notation": "* marks what is on the face, and a negative energy is downhill from the clean face and the gas. A tilt is from the face's normal, and the thickness runs from the clean face's highest atom to each molecule's highest, both other than H, and is averaged over the cell's molecules. The change of work function is that of the vacuum level over the face, against that under the slab.", "layers": [{"molecules_per_nm²": 5.0, "area_per_molecule_Å²": 20.0, "molecules_in_the_cell": 1, "k_points": "10×10", "energy_of_the_equation_per_molecule_eV": {"rev-vdW-DF2": -0.45, "r²SCAN+rVV10": -0.61, "optB88-vdW": -0.58, "BEEF-vdW": -0.04}, "energy_per_area_in_rev-vdW-DF2_eV_per_nm²": -2.3, "change_of_work_function_eV": {"rev-vdW-DF2": -2.17, "r²SCAN+rVV10": -2.17, "optB88-vdW": -2.14, "BEEF-vdW": -1.98}, "work_function_of_the_clean_slab_eV": {"rev-vdW-DF2": 5.99, "r²SCAN+rVV10": 5.84, "optB88-vdW": 6.01, "BEEF-vdW": 5.92}, "thickness_Å": 4.3, "each_molecule's_bonds_to_the_face_Å": ["O–Pt 2.12, O–Pt 2.12"], "packings_relaxed_with_the_potential": 52, "DFT's_other_packings_above_it_eV_per_molecule": [0.08, 0.08]}, {"molecules_per_nm²": 4.28, "area_per_molecule_Å²": 23.4, "molecules_in_the_cell": 2, "k_points": "4×9", "energy_of_the_equation_per_molecule_eV": {"rev-vdW-DF2": -0.44, "r²SCAN+rVV10": -0.59, "optB88-vdW": -0.56, "BEEF-vdW": -0.07}, "energy_per_area_in_rev-vdW-DF2_eV_per_nm²": -1.9, "change_of_work_function_eV": {"rev-vdW-DF2": -2.03, "r²SCAN+rVV10": -2.02, "optB88-vdW": -1.96, "BEEF-vdW": -1.84}, "work_function_of_the_clean_slab_eV": {"rev-vdW-DF2": 5.99, "r²SCAN+rVV10": 5.84, "optB88-vdW": 5.99, "BEEF-vdW": 5.92}, "thickness_Å": 4.2, "each_molecule's_bonds_to_the_face_Å": ["O–Pt 2.11, O–Pt 2.12", "O–Pt 2.11, O–Pt 2.13"], "packings_relaxed_with_the_potential": 80, "DFT's_other_packings_above_it_eV_per_molecule": [0.02, 0.06]}, {"molecules_per_nm²": 3.75, "area_per_molecule_Å²": 26.7, "molecules_in_the_cell": 1, "k_points": "8×9", "energy_of_the_equation_per_molecule_eV": {"rev-vdW-DF2": -0.4, "r²SCAN+rVV10": -0.54, "optB88-vdW": -0.52, "BEEF-vdW": -0.07}, "energy_per_area_in_rev-vdW-DF2_eV_per_nm²": -1.5, "change_of_work_function_eV": {"rev-vdW-DF2": -1.92, "r²SCAN+rVV10": -1.92, "optB88-vdW": -1.87, "BEEF-vdW": -1.74}, "work_function_of_the_clean_slab_eV": {"rev-vdW-DF2": 5.98, "r²SCAN+rVV10": 5.85, "optB88-vdW": 6.0, "BEEF-vdW": 5.93}, "thickness_Å": 4.3, "each_molecule's_bonds_to_the_face_Å": ["O–Pt 2.11, O–Pt 2.12"], "packings_relaxed_with_the_potential": 57, "DFT's_other_packings_above_it_eV_per_molecule": [0.0, 0.06]}], "between_the_densities": {"molecules_per_nm²_with_the_lowest_energy_per_molecule": {"rev-vdW-DF2": 5.0, "r²SCAN+rVV10": 5.0, "optB88-vdW": 5.0, "BEEF-vdW": 4.28}, "one_density_is_within_0.05_eV_of_the_lowest_in_every_method": true, "energy_of_each_added_molecule_eV": {"from 3.75 to 4.28 per nm²": {"rev-vdW-DF2": -0.7, "r²SCAN+rVV10": -0.9, "optB88-vdW": -0.9, "BEEF-vdW": -0.1}, "from 4.28 to 5.00 per nm²": {"rev-vdW-DF2": -0.5, "r²SCAN+rVV10": -0.8, "optB88-vdW": -0.7, "BEEF-vdW": 0.2}}, "note": "An added molecule's energy is a small difference between two layers, which magnifies their errors several times."}, "structure_of_one_layer": {"molecules_per_nm²": 5.0, "cell_Å": [[-4.163, 2.404, 0.0], [0.0, -4.807, 0.0], [0.0, 0.0, 30.0]], "atoms_Å": ["Pt -1.39 -0.80 1.00 held", "Pt 0.00 -1.60 3.27 held", "Pt -2.79 -0.04 5.56", "Pt -1.50 -0.87 7.89", "Pt -2.78 1.60 1.00 held", "Pt -1.39 0.80 3.27 held", "Pt -4.21 2.41 5.56", "Pt -2.87 -3.26 7.78", "Pt 0.00 -3.21 1.00 held", "Pt -2.78 -1.60 3.27 held", "Pt -1.41 -2.42 5.53", "Pt -4.28 -0.87 7.89", "O -1.29 -1.03 9.99", "C -0.63 -1.97 10.54", "O -0.15 -3.01 9.99", "C -0.31 -1.79 12.01", "C 1.01 -1.02 12.11", "H -0.24 -2.77 12.48", "H -1.13 -1.22 12.48", "H 1.28 -0.86 13.17", "H 1.82 -1.59 11.63", "H 0.93 -0.04 11.61"]}, "run_times": ["rev-vdW-DF2 relaxation of a molecule in VASP, with the learned potential PET-MAD-S choosing the steps, 2 runs (11 atoms): 170 to 171 s each on 32 vCPUs (AMD EPYC, Intel Xeon).", "single points of a molecule in VASP, in rev-vdW-DF2, optB88-vdW, BEEF-vdW (11 atoms): 216 s on 32 vCPUs (AMD EPYC).", "single points of a molecule in VASP, in r²SCAN+rVV10 (11 atoms): 245 s on 32 vCPUs (AMD EPYC).", "rev-vdW-DF2 relaxation of a molecule in VASP, with the learned potential PET-MAD-S choosing the steps (2 atoms): 160 s on 8 vCPUs (AMD EPYC).", "single points of a molecule in VASP, in rev-vdW-DF2, optB88-vdW, BEEF-vdW (2 atoms): 206 s on 8 vCPUs (AMD EPYC).", "single points of a molecule in VASP, in r²SCAN+rVV10 (2 atoms): 183 s on 8 vCPUs (AMD EPYC).", "search over packings with the learned potential PET-MAD-S and D3, 2 runs (22 to 26 atoms): 122 to 169 s each on 16 vCPUs (AMD EPYC, Intel Xeon).", "rev-vdW-DF2 relaxation in VASP, with the learned potential PET-MAD-S choosing the steps, 17 runs (12 to 48 atoms): 368 to 4,618 s each on 16 vCPUs (AMD EPYC, Intel Xeon).", "single points in VASP, in rev-vdW-DF2, optB88-vdW, BEEF-vdW, 10 runs (12 to 48 atoms): 1,152 to 3,346 s each on 16 vCPUs (AMD EPYC, Intel Xeon).", "single points in VASP, in r²SCAN+rVV10, 6 runs (12 to 48 atoms): 1,661 to 3,172 s each on 32 vCPUs (AMD EPYC).", "single points in VASP, in rev-vdW-DF2, with spin, 3 runs (22 to 48 atoms): 615 to 1,781 s each on 16 vCPUs (AMD EPYC).", "search over packings with the learned potential PET-MAD-S and D3 (48 atoms): 321 s on 32 vCPUs (AMD EPYC)."]}